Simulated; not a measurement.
{"material": "Im-3m Mo(110) on I-42d AgGaS₂(110)", "family": "metals on semiconductors and insulators", "design": {"substrate": "AgGaS2", "film": "Mo", "fit": 1}, "method": "One abrupt interface between two stoichiometric slabs in vacuum, at 0 K, with the film strained to the substrate. Indices are on the axes of each space group's standard setting. Each crystal was relaxed beforehand in r²SCAN+rVV10 in VASP. The learned potential PET-MAD ranked its faces and endings, and with D3 chose the arrangement, and but for magnetic metals and some other magnets set the film's thinning and inner displacements and each slab's far face, which DFT holds as they are. r²SCAN+rVV10 in our DFT code (PAW, 480 eV, dipole correction) relaxed up to 6 Å on each side of the interface, and the same atoms of each slab alone, for up to three pairs of endings. The values are those of the pair with the highest work of separation less the cost of its two cuts, which is the potential's less what the bare slabs gain in DFT. Band edges are those of the unstrained bulk crystals in HSE06, plus any spin–orbit shift from r²SCAN in VASP, lined up by the atoms' potentials in each slab's middle, and followed to the interface along any field there.", "check_against_measurements": {"summary": "The barriers were compared with published measurements on 249 pairs, whatever face was measured and with a pair's two barriers related by its measured gap, and were 0.45 eV off for electrons and 0.53 for holes (root mean square), with the largest misses on wide gaps. Their differences between two substrates under one metal beat predicting none, though for electrons only narrowly without the gaps of over 5 eV, but those between two metals on one substrate didn't: they were 0.44 eV off against 0.38, though 70% of those measured at 0.2 eV or more had the right sign. The works were compared with those of 62 pairs, mostly from liquid drops on ceramics or glass and then raised by 28% (the median by which the solid metals' calculated surface energies exceed their liquids' measured surface tensions), and were 0.76 J/m² too high on average, most of all on nitrides, SiC and diamond, and their differences were worse than predicting none (1.04 against 0.54 J/m²). The dipole is unchecked. Where two metals' barriers were calculated to differ by 0.65 eV or more, the measured difference was typically a third of that, so a ranking of metals is the calculation's, and may not hold in real contacts. The 25 electron barriers that were calculated at 0.6 eV or less, with 1.5 eV or more for holes, were 0.5 eV too low on average. About a fifth of the library was added after this comparison: most of its magnets, ordered alloys and semimetals, every crystal of over 24 atoms, and those with Pr, Nd or a noble gas. Eleven electron barriers with those metals, seven of them Cr's, were then 0.77 eV off, or 0.43 without Cr on BN, which was 2.2 eV too low. Three more were stopped unfinished.", "properties": {"electron barrier": {"bar": "missed, with an error in a change of substrate of 0.63 eV, against a bar of 0.40 and 1.31 for predicting no change", "least_change_taken_as_resolved": "0.65 eV"}, "hole barrier": {"bar": "missed, with an error in a change of substrate of 0.80 eV, against a bar of 0.40 and 1.71 for predicting no change", "least_change_taken_as_resolved": "0.8 eV"}}, "failed": {"a barrier's change between two metals on one substrate": "an error of 0.44 eV, against a bar of 0.40 and 0.38 for predicting no change", "work of separation": "an error in a change of 1.04 J/m², against a bar of 0.45 and 0.54 for predicting no change"}}, "warnings": ["Nothing tests how far the two crystals would react in time, or whether this interface could be grown. Other faces, endings or oxygen contents can give very different values."], "caution": "Some of these results are doubtful; see the notes after them.", "substrate": {"formula": "AgGaS2", "space_group": "I-42d", "lattice_lengths_A": [5.735, 5.735, 10.313], "face": "(110)", "cells_in_the_ending": 1, "outer_planes_before_relaxing": "AgGaS, S at 0.3 Å, AgGaS at 2.1 Å, S at 2.3 Å", "on_the_relaxed_bare_face": "each element's outermost atom lies at a depth of 0.0 Å for S, 1.0 Å for Ag and 1.0 Å for Ga", "hse06_gap_eV": 2.27, "r2scan_rvv10_gap_without_spin_orbit_coupling_eV": 1.56, "spin_orbit_coupling_included": true, "bare_ionisation_energy_eV": 6.52, "bare_electron_affinity_eV": 4.25}, "film": {"formula": "Mo", "space_group": "Im-3m", "lattice_lengths_A": [3.149, 3.149, 3.149], "face": "(110)", "cells_in_the_ending": 1, "outer_planes_before_relaxing": "Mo, Mo at 2.2 Å", "note": "The lattice lengths are the unstrained crystal's, and the bare levels the strained film's.", "bare_work_function_eV": 4.76}, "fit": "6 cells of Mo(110) on 1 of AgGaS₂(110), with [001] along [1-11], in 41.8 Å² and 80 atoms; the film is strained by +4.2% and −4.6% in the plane and +0.7% along its normal", "values": {"electron_barrier_eV": 0.28, "hole_barrier_eV": 1.99, "work_of_separation_J_per_m2": 2.74, "shortest_distance_across_A": 2.41, "interface_dipole_eV": 0.24}, "standard_errors": {"electron_barrier_eV": 0.2, "hole_barrier_eV": 0.2, "interface_dipole_eV": 0.2}, "definitions": {"electron_barrier_eV": "The substrate's conduction edge less the Fermi level.", "hole_barrier_eV": "The Fermi level less the substrate's valence edge.", "work_of_separation_J_per_m2": "The energy to part the interface into two relaxed slabs, with the film still strained.", "shortest_distance_across_A": "The shortest distance between an atom of the substrate and one of the film.", "interface_dipole_eV": "How far joining raises the film's levels against the substrate's, from where a common vacuum level puts them.", "standard_errors": "Rough allowances for tied endings, a field in a slab, charge in r²SCAN's bands or a semimetal's gap on the k-mesh. They aren't statistical, and leave out the method's own error."}, "search": ["the learned potential PET-MAD, with D3's dispersion, relaxed 32 placings, and has a work of separation of 2.87 J/m² for this one", "AgGaS₂ ends, before relaxing and in one cell of its face, in AgGaS, S at 0.3 Å, AgGaS at 2.1 Å, S at 2.3 Å"], "other_endings": [], "bonding": "shortest distance across 2.41 Å (Mo–S, the film's atom first); contacts within 1.17 times their covalent radii and 0.7 Å of both atoms' shortest: Mo–S 14.3 per nm² at 2.41–2.50 Å, Mo–Ga 9.6 per nm² at 2.55–2.94 Å, Mo–Ag 9.6 per nm² at 2.79–3.05 Å", "structure": {"cell_A": [[6.56, 0.0, 0.0], [-1.547, 6.375, 0.0], [0.0, 0.0, 48.0]], "symbols": "S Ag Ga S S Ag Ga S S Ag Ga S S Ag Ga S S Ag Ga S S Ag Ga S S Ag Ga S S Ag Ga S S Ag Ga S S Ag Ga S S Ag Ga S Mo Mo Mo Mo Mo Mo Mo Mo Mo Mo Mo Mo Mo Mo Mo Mo Mo Mo Mo Mo Mo Mo Mo Mo Mo Mo Mo Mo Mo Mo Mo Mo Mo Mo Mo Mo", "substrate_atoms": 44, "positions_from_the_learned_potential_A": [[2.85, 5.71, 7.01], [2.27, 3.53, 7.98], [6.1, 0.16, 8.04], [0.04, 2.32, 7.66], [-0.56, 5.52, 9.43], [1.96, 6.26, 9.31], [5.77, 3.25, 9.55], [3.64, 2.44, 9.77], [0.32, 2.53, 11.44], [6.54, 0.02, 11.61], [2.5, 3.18, 11.6], [2.63, 5.46, 11.71], [3.42, 2.27, 13.47], [-0.77, 3.19, 13.62], [3.28, -0.0, 13.62], [-0.44, 5.7, 13.77], [2.84, 5.7, 15.49], [2.51, 3.19, 15.65], [0.0, 0.0, 15.65], [0.14, 2.27, 15.8], [-0.63, 5.46, 17.52], [3.28, 0.0, 17.67], [-0.77, 3.19, 17.67], [3.61, 2.51, 17.83], [0.33, 2.51, 19.55], [0.0, 0.0, 19.7], [2.51, 3.19, 19.7], [2.65, 5.46, 19.85], [3.42, 2.27, 21.58], [-0.77, 3.19, 21.73], [3.28, -0.0, 21.73], [-0.44, 5.7, 21.88], [2.82, 5.67, 23.61], [2.21, 3.22, 23.52], [4.98, 6.36, 23.73], [0.01, 2.23, 24.05], [-0.6, 5.37, 25.53], [1.87, 6.26, 25.88], [5.48, 3.16, 25.83], [3.34, 2.49, 25.75], [-0.58, 2.9, 28.12], [1.06, 0.19, 27.66], [2.77, 2.47, 27.93], [2.92, 5.83, 28.15], [-0.5, 2.22, 40.99], [4.41, 2.22, 38.83], [-0.5, 2.22, 36.6], [4.42, 2.22, 34.37], [-0.5, 2.22, 32.13], [4.47, 2.24, 29.91], [1.11, 0.09, 40.99], [6.02, 0.09, 38.83], [1.11, 0.09, 36.6], [6.03, 0.09, 34.36], [1.12, 0.13, 32.15], [6.0, 0.04, 29.95], [1.17, 4.34, 40.99], [-0.48, 4.34, 38.83], [1.17, 4.34, 36.6], [-0.47, 4.34, 34.37], [1.16, 4.33, 32.09], [-0.46, 4.45, 29.96], [2.78, 2.22, 40.99], [1.13, 2.22, 38.83], [2.78, 2.22, 36.6], [1.14, 2.23, 34.37], [2.76, 2.19, 32.14], [1.1, 2.16, 29.8], [4.39, 0.09, 40.99], [2.74, 0.09, 38.83], [4.39, 0.09, 36.6], [2.75, 0.08, 34.37], [4.39, 0.09, 32.13], [2.81, 0.11, 29.86], [4.45, 4.34, 40.99], [2.8, 4.34, 38.83], [4.45, 4.34, 36.6], [2.81, 4.34, 34.37], [4.45, 4.34, 32.13], [2.8, 4.27, 29.95]], "relaxed_positions_A": [[2.85, 5.71, 7.01], [2.27, 3.53, 7.98], [6.1, 0.16, 8.04], [0.04, 2.32, 7.66], [-0.56, 5.52, 9.43], [1.96, 6.26, 9.31], [5.77, 3.25, 9.55], [3.64, 2.44, 9.77], [0.32, 2.53, 11.44], [6.54, 0.02, 11.61], [2.5, 3.18, 11.6], [2.63, 5.46, 11.71], [3.42, 2.27, 13.47], [-0.77, 3.19, 13.62], [3.28, 0.0, 13.62], [-0.44, 5.7, 13.77], [2.84, 5.7, 15.49], [2.51, 3.19, 15.65], [0.0, 0.0, 15.65], [0.14, 2.27, 15.8], [-0.63, 5.46, 17.52], [3.28, 0.0, 17.67], [-0.77, 3.19, 17.67], [3.61, 2.51, 17.83], [0.33, 2.51, 19.55], [0.0, 0.0, 19.7], [2.51, 3.19, 19.7], [2.65, 5.46, 19.85], [3.42, 2.27, 21.58], [-0.77, 3.19, 21.73], [3.28, 0.0, 21.73], [-0.44, 5.7, 21.88], [2.82, 5.65, 23.59], [2.23, 3.2, 23.57], [4.98, 6.35, 23.75], [-0.01, 2.23, 24.02], [-0.61, 5.38, 25.55], [1.85, 6.24, 25.86], [5.48, 3.15, 25.84], [3.33, 2.49, 25.8], [-0.56, 2.84, 28.12], [1.06, 0.14, 27.74], [2.79, 2.35, 27.99], [2.92, 5.79, 28.12], [-0.49, 2.22, 41.06], [4.42, 2.22, 38.9], [-0.49, 2.22, 36.67], [4.43, 2.22, 34.4], [-0.48, 2.22, 32.18], [4.51, 2.25, 29.96], [1.12, 0.09, 41.06], [6.03, 0.09, 38.9], [1.12, 0.09, 36.67], [6.04, 0.09, 34.41], [1.12, 0.12, 32.2], [5.95, 0.02, 29.99], [1.18, 4.34, 41.06], [-0.47, 4.34, 38.9], [1.18, 4.34, 36.67], [-0.46, 4.35, 34.41], [1.17, 4.34, 32.14], [-0.45, 4.43, 29.98], [2.79, 2.22, 41.06], [1.14, 2.22, 38.9], [2.79, 2.22, 36.67], [1.14, 2.23, 34.41], [2.78, 2.19, 32.19], [1.07, 2.19, 29.86], [4.4, 0.09, 41.06], [2.75, 0.09, 38.9], [4.4, 0.09, 36.67], [2.75, 0.08, 34.41], [4.39, 0.08, 32.19], [2.84, 0.1, 29.88], [4.46, 4.34, 41.06], [2.81, 4.34, 38.9], [4.46, 4.34, 36.67], [2.82, 4.34, 34.41], [4.46, 4.34, 32.17], [2.8, 4.27, 29.98]], "largest_force_eV_per_A": 0.029}, "notes_on_the_results": {"known_limit": "Against measurements of liquid metals on crystals with a gap, this method's works of separation did worse than predicting no change. They are those of ideal, clean faces, and can be many times the measured ones, above all on diamond, SiC and nitrides. Our DFT code often warns that a k-mesh, which is shifted off Γ, lacks the crystal's symmetry. For 107 bulk crystals with that warning, the HSE06 gaps were within 0.1 eV of VASP's. Its effect on the slabs is untested. ", "warnings": ["The Fermi level has reached r²SCAN's own conduction band, whose carriers hold it back, so the barriers are less sure. The edges are read just behind the relaxed atoms.", "The crystals have begun to react or mix, and the values include that. These atoms have lost at least half of their shortest bonds to their own crystal, and are bonded to the other: 1 S of AgGaS₂ (from Ga to Mo), 1 Ga of AgGaS₂ (from S to Mo) and 1 S of AgGaS₂ (from Ag to Mo)."]}, "run_times": ["structure search with the learned potential PET-MAD and D3 (80 atoms): 190 s on 16 vCPUs (AMD EPYC).", "r²SCAN+rVV10 potentials and edges of a bulk crystal in our DFT code (8 atoms): 6 s on 16 vCPUs (AMD EPYC).", "HSE06 band edges of a bulk crystal in our DFT code (8 atoms): 11 s on 16 vCPUs (AMD EPYC).", "r²SCAN+rVV10 relaxation of a slab in our DFT code, 3 runs (36 to 80 atoms): 36 to 590 s each on 16 vCPUs (AMD EPYC, Intel Xeon).", "r²SCAN+rVV10 single point of a slab in our DFT code, 3 runs (36 to 80 atoms): 43 to 313 s each on 16 vCPUs (AMD EPYC, Intel Xeon)."]}